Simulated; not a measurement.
{"series": "Diffusion of S in place of Al, with one Al vacancy, along grain boundaries of RuAl (CsCl type)", "what_changes": "the boundary", "about": "These values are gathered from the members' own records, and the series may have further members that aren't given here. A pair of members is compared in the methods that have both. The methods disagree on it if two put it in opposite orders, each by more than any stated margin, and it's otherwise too close to tell if one is within that margin. Signs are counted likewise. A percentage is null where the mean size is within the margin. Agreement between methods doesn't show that they're right.", "quantities": [{"quantity": "migration barrier in the easiest direction, in eV", "methods_and_checks": ["r²SCAN forms and saddles in the DFT code, from a learned potential's search, with the other methods as single points on those structures, scaled to their own lattices. They're at 0 K, with one defect in a small periodic cell. Each migration barrier counts from the lowest state in its own cell, so a boundary that binds the mover can have a higher one than the crystal and still carry more. A migration barrier leaves out the cost of forming the defect. Antisites weren't sought beside a guest, while one of the host's own defects stands for any small group that was found with that atom less or more. Too few measurements could be compared to pass or fail our migration barriers in conducting compounds. The mean error of r²SCAN was 1.56 eV for 3 loosely measured activation energies of guests in films of TiN (205% of their size, with all of ours too high). Such measurements disagree widely, and a film may have open gaps between its grains."], "members": [{"member": "Σ3 (112)[1-10] symmetric tilt boundary", "note": "At the boundary its lowest form is Ru on Al and an empty site of Ru, which in r²SCAN is 1.52 eV under the lowest listed one with no antisite. In the perfect crystal its lowest form is Ru on Al and an empty site of Ru, which in r²SCAN is 0.61 eV under the lowest listed one with no antisite. For S in place of Al, with one Al vacancy, at the boundary: its lowest form has an atom on another element's site, and might come apart. Such forms weren't sought systematically, so other cells may have one that was missed. In r²SCAN, at the relaxations' settings, it lies 1.38 eV under the lowest relaxed form with none, from which its barriers would be that much lower. The relaxed hops of its routes don't pass that form, so its barriers assume equilibrium between the forms, and leaving it may take more. At the boundary a lone Al vacancy's lowest form has antisites in r²SCAN. Those weren't sought systematically beside the guest, so the pair may be only metastable, and its values don't compare with that vacancy's. In the perfect crystal a lone Al vacancy's lowest form has antisites in r²SCAN. Those weren't sought systematically beside the guest, so the pair may be only metastable, and its values don't compare with that vacancy's.", "r²SCAN": 3.75, "PBEsol": 3.55, "RPBE": 3.24}, {"member": "Σ5 (310)[001] symmetric tilt boundary", "note": "In the perfect crystal its lowest form is Ru on Al and an empty site of Ru, which in r²SCAN is 0.61 eV under the lowest listed one with no antisite. At the boundary a lone Al vacancy's lowest form has antisites in r²SCAN. Those weren't sought systematically beside the guest, so the pair may be only metastable, and its values don't compare with that vacancy's. In the perfect crystal a lone Al vacancy's lowest form has antisites in r²SCAN. Those weren't sought systematically beside the guest, so the pair may be only metastable, and its values don't compare with that vacancy's.", "r²SCAN": 1.75, "PBEsol": 1.82, "RPBE": 1.71}, {"member": "Σ3 (111)[1-10] symmetric tilt boundary", "note": "In the perfect crystal its lowest form is Ru on Al and an empty site of Ru, which in r²SCAN is 0.61 eV under the lowest listed one with no antisite. For S in place of Al, with one Al vacancy, at the boundary: its route along [1-10] passes a form with an atom on another element's site, and such routes weren't sought systematically. At the boundary a lone Al vacancy's lowest form has antisites in r²SCAN. Those weren't sought systematically beside the guest, so the pair may be only metastable, and its values don't compare with that vacancy's. In the perfect crystal a lone Al vacancy's lowest form has antisites in r²SCAN. Those weren't sought systematically beside the guest, so the pair may be only metastable, and its values don't compare with that vacancy's.", "r²SCAN": 1.99, "PBEsol": 2.15, "RPBE": 1.89}], "agreement": {"margin": 0.05, "all methods": {"on_each_member's_sign": {"agree": 3, "disagree": 0}, "on_each_pair's_order": {"agree": 3, "disagree": 0}}, "PBEsol against r²SCAN": {"on_each_member's_sign": {"agree": 3, "disagree": 0}, "on_each_pair's_order": {"agree": 3, "disagree": 0}, "mean_difference": 0.01, "mean_absolute_difference_as_percent_of_the_mean_size": 5.7, "mean_absolute_difference_in_changes_between_members_as_percent_of_their_mean_size": 18.0}, "RPBE against r²SCAN": {"on_each_member's_sign": {"agree": 3, "disagree": 0}, "on_each_pair's_order": {"agree": 3, "disagree": 0}, "mean_difference": -0.217, "mean_absolute_difference_as_percent_of_the_mean_size": 8.7, "mean_absolute_difference_in_changes_between_members_as_percent_of_their_mean_size": 23.5}}}, {"quantity": "segregation energy of the lowest state, in eV (negative where it's bound)", "methods_and_checks": ["r²SCAN forms and saddles in the DFT code, from a learned potential's search, with the other methods as single points on those structures, scaled to their own lattices. They're at 0 K, with one defect in a small periodic cell. Each migration barrier counts from the lowest state in its own cell, so a boundary that binds the mover can have a higher one than the crystal and still carry more. A migration barrier leaves out the cost of forming the defect. Antisites weren't sought beside a guest, while one of the host's own defects stands for any small group that was found with that atom less or more. Too few measurements could be compared to pass or fail our migration barriers in conducting compounds. The mean error of r²SCAN was 1.56 eV for 3 loosely measured activation energies of guests in films of TiN (205% of their size, with all of ours too high). Such measurements disagree widely, and a film may have open gaps between its grains. "], "members": [{"member": "Σ3 (112)[1-10] symmetric tilt boundary", "note": "At the boundary its lowest form is Ru on Al and an empty site of Ru, which in r²SCAN is 1.52 eV under the lowest listed one with no antisite. In the perfect crystal its lowest form is Ru on Al and an empty site of Ru, which in r²SCAN is 0.61 eV under the lowest listed one with no antisite. For S in place of Al, with one Al vacancy, at the boundary: its lowest form has an atom on another element's site, and might come apart. Such forms weren't sought systematically, so other cells may have one that was missed. In r²SCAN, at the relaxations' settings, it lies 1.38 eV under the lowest relaxed form with none, from which its barriers would be that much lower. The relaxed hops of its routes don't pass that form, so its barriers assume equilibrium between the forms, and leaving it may take more. For S in place of Al, with one Al vacancy, in the perfect crystal: its lowest form has an atom on another element's site, and might come apart. Such forms weren't sought systematically, so other cells may have one that was missed. In r²SCAN, at the relaxations' settings, it lies 0.54 eV under the lowest relaxed form with none, from which its barriers would be that much lower. Its routes don't pass that form, so its barriers assume equilibrium between the forms, and leaving it may take more. For S in place of Al, with one Al vacancy, in the perfect crystal: the final single point at its lowest form is magnetic, which lowers it by 0.06 eV in r²SCAN, and it wasn't relaxed in that state. At the boundary a lone Al vacancy's lowest form has antisites in r²SCAN. Those weren't sought systematically beside the guest, so the pair may be only metastable, and its values don't compare with that vacancy's. In the perfect crystal a lone Al vacancy's lowest form has antisites in r²SCAN. Those weren't sought systematically beside the guest, so the pair may be only metastable, and its values don't compare with that vacancy's.", "r²SCAN": -1.49, "PBEsol": -1.46, "RPBE": -1.43}, {"member": "Σ5 (310)[001] symmetric tilt boundary", "note": "In the perfect crystal its lowest form is Ru on Al and an empty site of Ru, which in r²SCAN is 0.61 eV under the lowest listed one with no antisite. For S in place of Al, with one Al vacancy, in the perfect crystal: its lowest form has an atom on another element's site, and might come apart. Such forms weren't sought systematically, so other cells may have one that was missed. In r²SCAN, at the relaxations' settings, it lies 0.54 eV under the lowest relaxed form with none, from which its barriers would be that much lower. Its routes don't pass that form, so its barriers assume equilibrium between the forms, and leaving it may take more. For S in place of Al, with one Al vacancy, in the perfect crystal: the final single point at its lowest form is magnetic, which lowers it by 0.06 eV in r²SCAN, and it wasn't relaxed in that state. At the boundary a lone Al vacancy's lowest form has antisites in r²SCAN. Those weren't sought systematically beside the guest, so the pair may be only metastable, and its values don't compare with that vacancy's. In the perfect crystal a lone Al vacancy's lowest form has antisites in r²SCAN. Those weren't sought systematically beside the guest, so the pair may be only metastable, and its values don't compare with that vacancy's.", "r²SCAN": -2.14, "PBEsol": -2.3, "RPBE": -2.27}, {"member": "Σ3 (111)[1-10] symmetric tilt boundary", "note": "In the perfect crystal its lowest form is Ru on Al and an empty site of Ru, which in r²SCAN is 0.61 eV under the lowest listed one with no antisite. For S in place of Al, with one Al vacancy, at the boundary: its route along [1-10] passes a form with an atom on another element's site, and such routes weren't sought systematically. For S in place of Al, with one Al vacancy, in the perfect crystal: its lowest form has an atom on another element's site, and might come apart. Such forms weren't sought systematically, so other cells may have one that was missed. In r²SCAN, at the relaxations' settings, it lies 0.54 eV under the lowest relaxed form with none, from which its barriers would be that much lower. Its routes don't pass that form, so its barriers assume equilibrium between the forms, and leaving it may take more. For S in place of Al, with one Al vacancy, in the perfect crystal: the final single point at its lowest form is magnetic, which lowers it by 0.06 eV in r²SCAN, and it wasn't relaxed in that state. At the boundary a lone Al vacancy's lowest form has antisites in r²SCAN. Those weren't sought systematically beside the guest, so the pair may be only metastable, and its values don't compare with that vacancy's. In the perfect crystal a lone Al vacancy's lowest form has antisites in r²SCAN. Those weren't sought systematically beside the guest, so the pair may be only metastable, and its values don't compare with that vacancy's.", "r²SCAN": -1.51, "PBEsol": -1.63, "RPBE": -1.55}], "agreement": {"margin": 0.05, "all methods": {"on_each_member's_sign": {"agree": 3, "disagree": 0}, "on_each_pair's_order": {"agree": 2, "disagree": 0, "too_close_to_tell": 1}}, "PBEsol against r²SCAN": {"on_each_member's_sign": {"agree": 3, "disagree": 0}, "on_each_pair's_order": {"agree": 2, "disagree": 0, "too_close_to_tell": 1}, "mean_difference": -0.0833, "mean_absolute_difference_as_percent_of_the_mean_size": 6.0, "mean_absolute_difference_in_changes_between_members_as_percent_of_their_mean_size": 29.2}, "RPBE against r²SCAN": {"on_each_member's_sign": {"agree": 3, "disagree": 0}, "on_each_pair's_order": {"agree": 2, "disagree": 0, "too_close_to_tell": 1}, "mean_difference": -0.0367, "mean_absolute_difference_as_percent_of_the_mean_size": 4.5, "mean_absolute_difference_in_changes_between_members_as_percent_of_their_mean_size": 29.2}}}, {"quantity": "migration barrier in the easiest direction less the perfect crystal's, in eV", "methods_and_checks": ["r²SCAN forms and saddles in the DFT code, from a learned potential's search, with the other methods as single points on those structures, scaled to their own lattices. They're at 0 K, with one defect in a small periodic cell. Each migration barrier counts from the lowest state in its own cell, so a boundary that binds the mover can have a higher one than the crystal and still carry more. A migration barrier leaves out the cost of forming the defect. Antisites weren't sought beside a guest, while one of the host's own defects stands for any small group that was found with that atom less or more. Too few measurements could be compared to pass or fail our migration barriers in conducting compounds. The mean error of r²SCAN was 1.56 eV for 3 loosely measured activation energies of guests in films of TiN (205% of their size, with all of ours too high). Such measurements disagree widely, and a film may have open gaps between its grains."], "members": [{"member": "Σ3 (112)[1-10] symmetric tilt boundary", "note": "At the boundary its lowest form is Ru on Al and an empty site of Ru, which in r²SCAN is 1.52 eV under the lowest listed one with no antisite. In the perfect crystal its lowest form is Ru on Al and an empty site of Ru, which in r²SCAN is 0.61 eV under the lowest listed one with no antisite. For S in place of Al, with one Al vacancy, at the boundary: its lowest form has an atom on another element's site, and might come apart. Such forms weren't sought systematically, so other cells may have one that was missed. In r²SCAN, at the relaxations' settings, it lies 1.38 eV under the lowest relaxed form with none, from which its barriers would be that much lower. The relaxed hops of its routes don't pass that form, so its barriers assume equilibrium between the forms, and leaving it may take more. For S in place of Al, with one Al vacancy, in the perfect crystal: its lowest form has an atom on another element's site, and might come apart. Such forms weren't sought systematically, so other cells may have one that was missed. In r²SCAN, at the relaxations' settings, it lies 0.54 eV under the lowest relaxed form with none, from which its barriers would be that much lower. Its routes don't pass that form, so its barriers assume equilibrium between the forms, and leaving it may take more. For S in place of Al, with one Al vacancy, in the perfect crystal: the final single point at its lowest form is magnetic, which lowers it by 0.06 eV in r²SCAN, and it wasn't relaxed in that state. At the boundary a lone Al vacancy's lowest form has antisites in r²SCAN. Those weren't sought systematically beside the guest, so the pair may be only metastable, and its values don't compare with that vacancy's. In the perfect crystal a lone Al vacancy's lowest form has antisites in r²SCAN. Those weren't sought systematically beside the guest, so the pair may be only metastable, and its values don't compare with that vacancy's.", "r²SCAN": 0.33, "PBEsol": 0.35, "RPBE": 0.27}, {"member": "Σ5 (310)[001] symmetric tilt boundary", "note": "In the perfect crystal its lowest form is Ru on Al and an empty site of Ru, which in r²SCAN is 0.61 eV under the lowest listed one with no antisite. For S in place of Al, with one Al vacancy, in the perfect crystal: its lowest form has an atom on another element's site, and might come apart. Such forms weren't sought systematically, so other cells may have one that was missed. In r²SCAN, at the relaxations' settings, it lies 0.54 eV under the lowest relaxed form with none, from which its barriers would be that much lower. Its routes don't pass that form, so its barriers assume equilibrium between the forms, and leaving it may take more. For S in place of Al, with one Al vacancy, in the perfect crystal: the final single point at its lowest form is magnetic, which lowers it by 0.06 eV in r²SCAN, and it wasn't relaxed in that state. At the boundary a lone Al vacancy's lowest form has antisites in r²SCAN. Those weren't sought systematically beside the guest, so the pair may be only metastable, and its values don't compare with that vacancy's. In the perfect crystal a lone Al vacancy's lowest form has antisites in r²SCAN. Those weren't sought systematically beside the guest, so the pair may be only metastable, and its values don't compare with that vacancy's.", "r²SCAN": -1.67, "PBEsol": -1.37, "RPBE": -1.26}, {"member": "Σ3 (111)[1-10] symmetric tilt boundary", "note": "In the perfect crystal its lowest form is Ru on Al and an empty site of Ru, which in r²SCAN is 0.61 eV under the lowest listed one with no antisite. For S in place of Al, with one Al vacancy, at the boundary: its route along [1-10] passes a form with an atom on another element's site, and such routes weren't sought systematically. For S in place of Al, with one Al vacancy, in the perfect crystal: its lowest form has an atom on another element's site, and might come apart. Such forms weren't sought systematically, so other cells may have one that was missed. In r²SCAN, at the relaxations' settings, it lies 0.54 eV under the lowest relaxed form with none, from which its barriers would be that much lower. Its routes don't pass that form, so its barriers assume equilibrium between the forms, and leaving it may take more. For S in place of Al, with one Al vacancy, in the perfect crystal: the final single point at its lowest form is magnetic, which lowers it by 0.06 eV in r²SCAN, and it wasn't relaxed in that state. At the boundary a lone Al vacancy's lowest form has antisites in r²SCAN. Those weren't sought systematically beside the guest, so the pair may be only metastable, and its values don't compare with that vacancy's. In the perfect crystal a lone Al vacancy's lowest form has antisites in r²SCAN. Those weren't sought systematically beside the guest, so the pair may be only metastable, and its values don't compare with that vacancy's.", "r²SCAN": -1.43, "PBEsol": -1.05, "RPBE": -1.07}], "agreement": {"margin": 0.05, "all methods": {"on_each_member's_sign": {"agree": 3, "disagree": 0}, "on_each_pair's_order": {"agree": 3, "disagree": 0}}, "PBEsol against r²SCAN": {"on_each_member's_sign": {"agree": 3, "disagree": 0}, "on_each_pair's_order": {"agree": 3, "disagree": 0}, "mean_difference": 0.233, "mean_absolute_difference_as_percent_of_the_mean_size": 20.4, "mean_absolute_difference_in_changes_between_members_as_percent_of_their_mean_size": 18.0}, "RPBE against r²SCAN": {"on_each_member's_sign": {"agree": 3, "disagree": 0}, "on_each_pair's_order": {"agree": 3, "disagree": 0}, "mean_difference": 0.237, "mean_absolute_difference_as_percent_of_the_mean_size": 24.2, "mean_absolute_difference_in_changes_between_members_as_percent_of_their_mean_size": 23.5}}}, {"quantity": "activation energy of that mover's dilute flux in the easiest direction less the perfect crystal's, in eV (with the segregation energy counted)", "methods_and_checks": ["r²SCAN forms and saddles in the DFT code, from a learned potential's search, with the other methods as single points on those structures, scaled to their own lattices. They're at 0 K, with one defect in a small periodic cell. Each migration barrier counts from the lowest state in its own cell, so a boundary that binds the mover can have a higher one than the crystal and still carry more. A migration barrier leaves out the cost of forming the defect. Antisites weren't sought beside a guest, while one of the host's own defects stands for any small group that was found with that atom less or more. Too few measurements could be compared to pass or fail our migration barriers in conducting compounds. The mean error of r²SCAN was 1.56 eV for 3 loosely measured activation energies of guests in films of TiN (205% of their size, with all of ours too high). Such measurements disagree widely, and a film may have open gaps between its grains. "], "members": [{"member": "Σ3 (112)[1-10] symmetric tilt boundary", "note": "At the boundary its lowest form is Ru on Al and an empty site of Ru, which in r²SCAN is 1.52 eV under the lowest listed one with no antisite. In the perfect crystal its lowest form is Ru on Al and an empty site of Ru, which in r²SCAN is 0.61 eV under the lowest listed one with no antisite. For S in place of Al, with one Al vacancy, at the boundary: its lowest form has an atom on another element's site, and might come apart. Such forms weren't sought systematically, so other cells may have one that was missed. In r²SCAN, at the relaxations' settings, it lies 1.38 eV under the lowest relaxed form with none, from which its barriers would be that much lower. The relaxed hops of its routes don't pass that form, so its barriers assume equilibrium between the forms, and leaving it may take more. For S in place of Al, with one Al vacancy, in the perfect crystal: its lowest form has an atom on another element's site, and might come apart. Such forms weren't sought systematically, so other cells may have one that was missed. In r²SCAN, at the relaxations' settings, it lies 0.54 eV under the lowest relaxed form with none, from which its barriers would be that much lower. Its routes don't pass that form, so its barriers assume equilibrium between the forms, and leaving it may take more. For S in place of Al, with one Al vacancy, in the perfect crystal: the final single point at its lowest form is magnetic, which lowers it by 0.06 eV in r²SCAN, and it wasn't relaxed in that state. At the boundary a lone Al vacancy's lowest form has antisites in r²SCAN. Those weren't sought systematically beside the guest, so the pair may be only metastable, and its values don't compare with that vacancy's. In the perfect crystal a lone Al vacancy's lowest form has antisites in r²SCAN. Those weren't sought systematically beside the guest, so the pair may be only metastable, and its values don't compare with that vacancy's.", "r²SCAN": -1.15, "PBEsol": -1.11, "RPBE": -1.15}, {"member": "Σ5 (310)[001] symmetric tilt boundary", "note": "In the perfect crystal its lowest form is Ru on Al and an empty site of Ru, which in r²SCAN is 0.61 eV under the lowest listed one with no antisite. For S in place of Al, with one Al vacancy, in the perfect crystal: its lowest form has an atom on another element's site, and might come apart. Such forms weren't sought systematically, so other cells may have one that was missed. In r²SCAN, at the relaxations' settings, it lies 0.54 eV under the lowest relaxed form with none, from which its barriers would be that much lower. Its routes don't pass that form, so its barriers assume equilibrium between the forms, and leaving it may take more. For S in place of Al, with one Al vacancy, in the perfect crystal: the final single point at its lowest form is magnetic, which lowers it by 0.06 eV in r²SCAN, and it wasn't relaxed in that state. At the boundary a lone Al vacancy's lowest form has antisites in r²SCAN. Those weren't sought systematically beside the guest, so the pair may be only metastable, and its values don't compare with that vacancy's. In the perfect crystal a lone Al vacancy's lowest form has antisites in r²SCAN. Those weren't sought systematically beside the guest, so the pair may be only metastable, and its values don't compare with that vacancy's.", "r²SCAN": -3.81, "PBEsol": -3.67, "RPBE": -3.53}, {"member": "Σ3 (111)[1-10] symmetric tilt boundary", "note": "In the perfect crystal its lowest form is Ru on Al and an empty site of Ru, which in r²SCAN is 0.61 eV under the lowest listed one with no antisite. For S in place of Al, with one Al vacancy, at the boundary: its route along [1-10] passes a form with an atom on another element's site, and such routes weren't sought systematically. For S in place of Al, with one Al vacancy, in the perfect crystal: its lowest form has an atom on another element's site, and might come apart. Such forms weren't sought systematically, so other cells may have one that was missed. In r²SCAN, at the relaxations' settings, it lies 0.54 eV under the lowest relaxed form with none, from which its barriers would be that much lower. Its routes don't pass that form, so its barriers assume equilibrium between the forms, and leaving it may take more. For S in place of Al, with one Al vacancy, in the perfect crystal: the final single point at its lowest form is magnetic, which lowers it by 0.06 eV in r²SCAN, and it wasn't relaxed in that state. At the boundary a lone Al vacancy's lowest form has antisites in r²SCAN. Those weren't sought systematically beside the guest, so the pair may be only metastable, and its values don't compare with that vacancy's. In the perfect crystal a lone Al vacancy's lowest form has antisites in r²SCAN. Those weren't sought systematically beside the guest, so the pair may be only metastable, and its values don't compare with that vacancy's.", "r²SCAN": -2.94, "PBEsol": -2.67, "RPBE": -2.62}], "agreement": {"margin": 0.05, "all methods": {"on_each_member's_sign": {"agree": 3, "disagree": 0}, "on_each_pair's_order": {"agree": 3, "disagree": 0}}, "PBEsol against r²SCAN": {"on_each_member's_sign": {"agree": 3, "disagree": 0}, "on_each_pair's_order": {"agree": 3, "disagree": 0}, "mean_difference": 0.15, "mean_absolute_difference_as_percent_of_the_mean_size": 5.7, "mean_absolute_difference_in_changes_between_members_as_percent_of_their_mean_size": 8.6}, "RPBE against r²SCAN": {"on_each_member's_sign": {"agree": 3, "disagree": 0}, "on_each_pair's_order": {"agree": 3, "disagree": 0}, "mean_difference": 0.2, "mean_absolute_difference_as_percent_of_the_mean_size": 7.6, "mean_absolute_difference_in_changes_between_members_as_percent_of_their_mean_size": 12.0}}}]}